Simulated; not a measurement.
{"series": "The (110) films of Ni (fcc)", "what_changes": "the thickness", "about": "These values are gathered from the members' own records, and the series may have further members that aren't given here. A pair of members is compared in the methods that have both. The methods disagree on it if two put it in opposite orders, each by more than any stated margin, and it's otherwise too close to tell if one is within that margin. Signs are counted likewise. A percentage is null where the mean size is within the margin. Agreement between methods doesn't show that they're right.", "quantities": [{"quantity": "the ballistic conductance per area along [1-10], in 1/(fΩ m²)", "methods_and_checks": ["Plane-wave DFT in VASP, for perfect, free-standing cuts through the crystal, relaxed in PBEsol in their shortest repeat, and scaled to each other method's lattice. Sizes are nominal. The ballistic conductance counts the open channels at 300 K, and isn't a resistivity. It hasn't been checked against measurements."], "members": [{"member": "0.49 nm, of Ni4", "PBEsol": 1.64, "r²SCAN": 1.55, "RPBE": 1.37}, {"member": "0.73 nm, of Ni6", "PBEsol": 1.61, "r²SCAN": 1.55, "RPBE": 1.56}, {"member": "1.10 nm, of Ni9", "PBEsol": 1.6, "r²SCAN": 1.49, "RPBE": 1.52}, {"member": "1.84 nm, of Ni15", "PBEsol": 1.53, "r²SCAN": 1.53, "RPBE": 1.47}, {"member": "2.94 nm, of Ni24", "note": "A start with moments didn't settle or gave no result, so a lower magnetic state may be missed.", "PBEsol": 1.57, "r²SCAN": 1.51, "RPBE": 1.48}], "agreement": {"margin": 0.06, "all methods": {"on_each_member's_sign": {"agree": 5, "disagree": 0}, "on_each_pair's_order": {"agree": 0, "disagree": 2, "too_close_to_tell": 8}}, "r²SCAN against PBEsol": {"on_each_member's_sign": {"agree": 5, "disagree": 0}, "on_each_pair's_order": {"agree": 0, "disagree": 0, "too_close_to_tell": 10}, "mean_difference": -0.064, "mean_absolute_difference_as_percent_of_the_mean_size": 4.0, "mean_absolute_difference_in_changes_between_members_as_percent_of_their_mean_size": null}, "RPBE against PBEsol": {"on_each_member's_sign": {"agree": 5, "disagree": 0}, "on_each_pair's_order": {"agree": 1, "disagree": 2, "too_close_to_tell": 7}, "mean_difference": -0.11, "mean_absolute_difference_as_percent_of_the_mean_size": 6.9, "mean_absolute_difference_in_changes_between_members_as_percent_of_their_mean_size": null}}}, {"quantity": "the ballistic conductance per area along [001], in 1/(fΩ m²)", "methods_and_checks": ["Plane-wave DFT in VASP, for perfect, free-standing cuts through the crystal, relaxed in PBEsol in their shortest repeat, and scaled to each other method's lattice. Sizes are nominal. The ballistic conductance counts the open channels at 300 K, and isn't a resistivity. It hasn't been checked against measurements."], "members": [{"member": "0.49 nm, of Ni4", "PBEsol": 1.41, "r²SCAN": 1.32, "RPBE": 1.25}, {"member": "0.73 nm, of Ni6", "PBEsol": 1.41, "r²SCAN": 1.35, "RPBE": 1.36}, {"member": "1.10 nm, of Ni9", "PBEsol": 1.36, "r²SCAN": 1.27, "RPBE": 1.31}, {"member": "1.84 nm, of Ni15", "PBEsol": 1.34, "r²SCAN": 1.29, "RPBE": 1.26}, {"member": "2.94 nm, of Ni24", "note": "A start with moments didn't settle or gave no result, so a lower magnetic state may be missed.", "PBEsol": 1.37, "r²SCAN": 1.24, "RPBE": 1.31}], "agreement": {"margin": 0.06, "all methods": {"on_each_member's_sign": {"agree": 5, "disagree": 0}, "on_each_pair's_order": {"agree": 0, "disagree": 0, "too_close_to_tell": 10}}, "r²SCAN against PBEsol": {"on_each_member's_sign": {"agree": 5, "disagree": 0}, "on_each_pair's_order": {"agree": 0, "disagree": 0, "too_close_to_tell": 10}, "mean_difference": -0.084, "mean_absolute_difference_as_percent_of_the_mean_size": 6.1, "mean_absolute_difference_in_changes_between_members_as_percent_of_their_mean_size": null}, "RPBE against PBEsol": {"on_each_member's_sign": {"agree": 5, "disagree": 0}, "on_each_pair's_order": {"agree": 1, "disagree": 0, "too_close_to_tell": 9}, "mean_difference": -0.08, "mean_absolute_difference_as_percent_of_the_mean_size": 5.8, "mean_absolute_difference_in_changes_between_members_as_percent_of_their_mean_size": null}}}, {"quantity": "the excess energy over the bulk and any surplus element, for the nominal surface, as a mean of both faces, in J/m²", "methods_and_checks": ["Plane-wave DFT in VASP, for perfect, free-standing cuts through the crystal, relaxed in PBEsol in their shortest repeat, and scaled to each other method's lattice. Sizes are nominal. The ballistic conductance counts the open channels at 300 K, and isn't a resistivity. It hasn't been checked against measurements."], "members": [{"member": "0.49 nm, of Ni4", "PBEsol": 2.74, "r²SCAN": 2.54, "RPBE": 2.03}, {"member": "0.73 nm, of Ni6", "PBEsol": 2.7, "r²SCAN": 2.49, "RPBE": 1.99}, {"member": "1.10 nm, of Ni9", "PBEsol": 2.72, "r²SCAN": 2.5, "RPBE": 2.01}, {"member": "1.84 nm, of Ni15", "PBEsol": 2.7, "r²SCAN": 2.52, "RPBE": 2.0}, {"member": "2.94 nm, of Ni24", "note": "A start with moments didn't settle or gave no result, so a lower magnetic state may be missed.", "PBEsol": 2.7, "r²SCAN": 2.51, "RPBE": 2.0}], "agreement": {"margin": 0.03, "all methods": {"on_each_member's_sign": {"agree": 5, "disagree": 0}, "on_each_pair's_order": {"agree": 1, "disagree": 0, "too_close_to_tell": 9}}, "r²SCAN against PBEsol": {"on_each_member's_sign": {"agree": 5, "disagree": 0}, "on_each_pair's_order": {"agree": 1, "disagree": 0, "too_close_to_tell": 9}, "mean_difference": -0.2, "mean_absolute_difference_as_percent_of_the_mean_size": 7.4, "mean_absolute_difference_in_changes_between_members_as_percent_of_their_mean_size": null}, "RPBE against PBEsol": {"on_each_member's_sign": {"agree": 5, "disagree": 0}, "on_each_pair's_order": {"agree": 1, "disagree": 0, "too_close_to_tell": 9}, "mean_difference": -0.706, "mean_absolute_difference_as_percent_of_the_mean_size": 26.0, "mean_absolute_difference_in_changes_between_members_as_percent_of_their_mean_size": null}}}]}